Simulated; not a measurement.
{"formula": "RhClF8", "space_group": "P-1", "property": "magnetic ground state among collinear orders", "method": {"name": "r²SCAN+rVV10", "program": "dft", "known_error": "On insulators without a U in our tests, it told rightly whether a magnet has a net moment or is an antiferromagnet in 124 of 135, missed measured ordered moments by 0.4 μB on average, and gave an order to 9 of 22 that really have none. Its competing phases and elements may have used any of our builds. Put on one zero, their energies agreed within 0.13 meV per atom in nine of ten, but about one magnetic run in fifty ended in another state."}, "notes": ["The moments are spins alone, and a site's is that within a sphere whose radius is about 0.4 of its atom's shortest bond. That holds only a third to three quarters of a 4d or 5d ion's spin.", "A label such as Rh1 counts that element's sites, in the structure's order.", "Without a U, the gap in r²SCAN+rVV10 of a compound with moments on an open d shell can be several times too narrow."], "caution": "Some of these results are doubtful; see the notes after them.", "values": {"magnetic_order": "antiferromagnetic", "kind_of_order_is_decided_in_this_method": true, "net_moment_μB_per_formula_unit": 0.0, "site_moments_μB": {"Rh1": [0.98, -0.98], "Rh2": [0.96, -0.96], "F1": [0.04, -0.04], "F2": [0.04, -0.04], "F3": [0.12, -0.12], "F4": [0.2, -0.2], "F5": [0.1, -0.1], "F6": [0.18, -0.18]}, "list_of_orders": [{"order": "the ground state's order (spins opposed in all of the Rh1–Rh2 pairs at 4.87 Å, all of the Rh1–Rh1 pairs at 5.29 Å and all at 5.38 Å)", "energy_meV_per_magnetic_atom": -3.5}, {"order": "spins opposed in all of the Rh1–Rh2 pairs at 4.87 Å, all of the Rh1–Rh1 pairs at 5.29 Å and none at 5.38 Å", "energy_meV_per_magnetic_atom": -3.3}, {"order": "spins opposed in all of the Rh1–Rh2 pairs at 4.87 Å, none of the Rh1–Rh1 pairs at 5.29 Å and all at 5.38 Å", "energy_meV_per_magnetic_atom": -3.0}, {"order": "parallel spins", "energy_meV_per_magnetic_atom": 0}]}, "structure": {"cell": {"a": 5.287, "b": 5.377, "c": 9.739, "alpha": 80.6, "beta": 78.12, "gamma": 87.87}, "sites": [["Rh", "1a", 0, 0, 0], ["Rh", "1b", 0, 0, 0.5], ["Cl", "2i", 0.3162, 0.6133, 0.2477], ["F", "2i", 0.1083, 0.6696, 0.0712], ["F", "2i", -0.0202, 0.7357, 0.3934], ["F", "2i", 0.2178, 0.1346, 0.0968], ["F", "2i", 0.1378, 0.7782, 0.6282], ["F", "2i", 0.3281, 0.0833, 0.3894], ["F", "2i", 0.2681, 1.0165, 0.8456], ["F", "2i", 0.5358, 0.4213, 0.6229], ["F", "2i", 0.4507, 0.4937, 0.8598]], "relaxed_in": "r²SCAN+rVV10", "starting_structure": "a guess, made by putting other elements into another crystal's structure, and relaxing or resizing it with learned potentials"}, "ground_state": {"method": "r²SCAN+rVV10", "program": "dft", "energy_above_hull_meV_per_atom": 0}, "notes_on_the_results": {"notes": ["By their coarse meshes of k-points, the list's energies can be several meV off.", "The crystal's relaxation moved far from the starting structure.", "Spins are opposed in all of the Rh1–Rh2 pairs at 4.87 Å and in all of the Rh1–Rh1 pairs at 5.29 Å. The spins form alternating (1 −1 2) layers, 3.0 Å apart.", "This is the lowest state found from 18 collinear starts. The list's distances and energies, per Rh, are from rougher runs with fewer k-points, on the structure relaxed from parallel spins. With the two compared states relaxed and with the full k-points, this state lies 3.5 meV per Rh below parallel spins. The list leaves out further states, from −2.7 up.", "The ground state leaves out spin–orbit coupling, which is strong on Rh, and can change or remove the moments, and with them the order and any gap."]}}